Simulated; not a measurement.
{"material": "P4₂/nmc ZrO₂(001) on P4mm PbTiO₃(100)", "family": "junctions of semiconductors and insulators", "design": {"substrate": "PbTiO3", "film": "ZrO2 P4_2/nmc", "fit": 1}, "method": "One abrupt interface between two stoichiometric slabs in vacuum, at 0 K, with the film strained to the substrate. Indices are on the axes of each space group's standard setting. Each crystal was relaxed beforehand in r²SCAN+rVV10 in VASP. The learned potential PET-MAD ranked its faces and endings, and with D3 chose the arrangement, and but for magnetic metals and some other magnets set the film's thinning and inner displacements and each slab's far face, which DFT holds as they are. r²SCAN+rVV10 in our DFT code (PAW, 480 eV, dipole correction) relaxed up to 6 Å on each side of the interface, and the same atoms of each slab alone, for up to three pairs of endings. The values are those of the pair with the highest work of separation less the cost of its two cuts, which is the potential's less what the bare slabs gain in DFT. Band edges are those of the unstrained bulk crystals in HSE06, plus any spin–orbit shift from r²SCAN in VASP, lined up by the atoms' potentials in each slab's middle, and followed to the interface along any field there.", "check_against_measurements": {"summary": "The valence offsets were compared with published measurements on 103 pairs, whatever face was measured, and the conduction offsets on 40, many of them derived from measured gaps. They were 0.91 and 0.93 eV off (root mean square). Half of the valence offsets were within 0.38 eV, but 19 missed by over 1 eV, and the worst by 3.9 eV. Sorted afterwards, those with a face that is said to be made neutral by a partly filled plane, or with a warning of a field, did no better than predicting no change, and those with a gap of over 6 eV were about 1.2 eV off. The work and the dipole are unchecked. About a fifth of the library was added after this comparison: most of its magnets, ordered alloys and semimetals, every crystal of over 24 atoms, and those with Pr, Nd or a noble gas.", "properties": {"valence offset": {"bar": "missed, with a mean error in a change of 0.92 eV, against a bar of 0.35 and 1.76 for predicting no change", "least_change_taken_as_resolved": "0.95 eV"}, "conduction offset": {"bar": "missed, with a mean error in a change of 0.70 eV, against a bar of 0.35 and 1.42 for predicting no change", "least_change_taken_as_resolved": "0.95 eV"}}}, "warnings": ["Nothing tests how far the two crystals would react in time, or whether this interface could be grown. Other faces, endings or oxygen contents can give very different values."], "caution": "Some of these results are doubtful; see the notes after them.", "substrate": {"formula": "PbTiO3", "space_group": "P4mm", "lattice_lengths_A": [3.895, 3.895, 4.133], "face": "(100)", "cells_in_the_ending": 1, "outer_planes_before_relaxing": "TiO₂, PbO at 1.9 Å", "on_the_relaxed_bare_face": "each element's outermost atom lies at a depth of 0.0 Å for O, 0.2 Å for Ti and 1.7 Å for Pb", "hse06_gap_eV": 2.86, "r2scan_rvv10_gap_without_spin_orbit_coupling_eV": 2.0, "spin_orbit_coupling_included": true, "bare_ionisation_energy_eV": 6.21, "bare_electron_affinity_eV": 3.35}, "film": {"formula": "ZrO2", "space_group": "P4_2/nmc", "lattice_lengths_A": [3.596, 3.596, 5.201], "face": "(001)", "cells_in_the_ending": 1, "outer_planes_before_relaxing": "O, Zr at 1.0 Å, O at 2.1 Å, O at 2.6 Å", "on_the_relaxed_bare_face": "each element's outermost atom lies at a depth of 0.0 Å for O and 1.0 Å for Zr", "note": "The lattice lengths are the unstrained crystal's, and the bare levels the strained film's.", "hse06_gap_eV": 5.69, "r2scan_rvv10_gap_without_spin_orbit_coupling_eV": 4.58, "spin_orbit_coupling_included": true, "bare_ionisation_energy_eV": 8.95, "bare_electron_affinity_eV": 3.26}, "fit": "5 cells of ZrO₂(001) on 4 of PbTiO₃(100), with [2-10] along [010], in 64.4 Å² and 205 atoms; the film is strained by +2.8% and −3.1% in the plane and +0.5% along its normal", "values": {"valence_offset_eV": -1.94, "conduction_offset_eV": 0.89, "work_of_separation_J_per_m2": 1.41, "shortest_distance_across_A": 1.92, "interface_dipole_eV": 0.81, "alignment": "straddling (type I), with the lower conduction edge in PbTiO₃ and the higher valence edge in PbTiO₃"}, "standard_errors": {}, "definitions": {"valence_offset_eV": "The film's valence edge less the substrate's.", "conduction_offset_eV": "The film's conduction edge less the substrate's.", "work_of_separation_J_per_m2": "The energy to part the interface into two relaxed slabs, with the film still strained.", "shortest_distance_across_A": "The shortest distance between an atom of the substrate and one of the film.", "interface_dipole_eV": "How far joining raises the film's levels against the substrate's, from where a common vacuum level puts them."}, "search": ["the learned potential PET-MAD, with D3's dispersion, relaxed 32 placings of 2 pairs of endings, and has a work of separation of 1.45 J/m² for this one", "PbTiO₃ ends, before relaxing and in one cell of its face, in TiO₂, PbO at 1.9 Å", "ZrO₂ ends, before relaxing and in one cell of its face, in O, Zr at 1.0 Å, O at 2.1 Å, O at 2.6 Å"], "other_endings": ["in the same DFT with PbTiO₃ ending in PbO, TiO₂ at 1.9 Å, which ranks 1.10 J/m² behind: valence offset −3.86 eV, conduction offset −1.02 eV, dipole −0.08 eV and work of separation 0.32 J/m², with a bare ionisation energy of 5.18 eV for PbTiO₃ and O–Pb nearest across (its joined cell's furthest atom, of Pb, moved 0.33 Å)"], "bonding": "shortest distance across 1.92 Å (O–Ti, the film's atom first); contacts within 1.17 times their covalent radii and 0.7 Å of both atoms' shortest: O–Ti 6.2 per nm² at 1.92–2.25 Å, Zr–O 4.7 per nm² at 1.97–2.19 Å", "structure": {"cell_A": [[7.791, 0.0, 0.0], [0.0, 8.266, 0.0], [0.0, 0.0, 50.4]], "symbols": "Pb O Ti O O Pb O Ti O O Pb O Ti O O Pb O Ti O O Pb O Ti O O Pb O Ti O O Pb O Ti O O Pb O Ti O O Pb O Ti O O Pb O Ti O O Pb O Ti O O Pb O Ti O O Pb O Ti O O Pb O Ti O O Pb O Ti O O Pb O Ti O O Pb O Ti O O Pb O Ti O O Pb O Ti O O Pb O Ti O O O Zr O O Zr O O Zr O O Zr O O Zr O O Zr O O Zr O O Zr O O Zr O O Zr O O Zr O O Zr O O Zr O O Zr O O Zr O O Zr O O Zr O O Zr O O Zr O O Zr O O Zr O O Zr O O Zr O O Zr O O Zr O O Zr O O Zr O O Zr O O Zr O O Zr O O Zr O O Zr O O Zr O O Zr O O Zr O", "substrate_atoms": 100, "positions_from_the_learned_potential_A": [[0.01, 8.09, 6.74], [1.95, 2.58, 6.73], [1.95, 2.21, 8.58], [1.94, 0.44, 8.59], [7.79, 2.58, 8.61], [0.01, 8.25, 10.61], [1.94, 2.56, 10.58], [1.95, 2.23, 12.52], [1.95, 0.44, 12.52], [0.0, 2.54, 12.52], [0.0, 0.02, 14.47], [1.95, 2.54, 14.47], [1.95, 2.23, 16.41], [1.95, 0.44, 16.41], [0.0, 2.54, 16.41], [0.0, 0.02, 18.36], [1.95, 2.54, 18.36], [1.9, 2.3, 20.3], [1.97, 0.49, 20.31], [7.78, 2.51, 20.24], [0.04, 0.14, 22.05], [1.8, 2.56, 22.26], [1.96, 2.09, 24.12], [1.87, 0.36, 23.9], [7.59, 2.34, 24.53], [0.01, 3.96, 6.74], [1.95, 6.71, 6.73], [1.95, 6.35, 8.58], [1.94, 4.57, 8.59], [7.79, 6.71, 8.61], [0.01, 4.12, 10.61], [1.94, 6.69, 10.58], [1.95, 6.36, 12.52], [1.95, 4.58, 12.52], [0.0, 6.68, 12.52], [0.0, 4.15, 14.47], [1.95, 6.68, 14.47], [1.95, 6.36, 16.41], [1.95, 4.58, 16.41], [0.0, 6.68, 16.41], [0.0, 4.15, 18.36], [1.95, 6.68, 18.36], [1.92, 6.31, 20.32], [1.92, 4.55, 20.29], [0.02, 6.7, 20.15], [7.74, 4.27, 22.63], [1.72, 6.62, 22.24], [2.1, 6.46, 24.17], [1.98, 4.67, 24.06], [0.57, 6.59, 25.26], [3.9, 8.09, 6.74], [5.84, 2.58, 6.73], [5.85, 2.21, 8.58], [5.84, 0.44, 8.59], [3.89, 2.58, 8.61], [3.9, 8.25, 10.61], [5.84, 2.56, 10.58], [5.84, 2.23, 12.52], [5.84, 0.44, 12.52], [3.9, 2.54, 12.52], [3.9, 0.02, 14.47], [5.84, 2.54, 14.47], [5.84, 2.23, 16.41], [5.84, 0.44, 16.41], [3.9, 2.54, 16.41], [3.9, 0.02, 18.36], [5.84, 2.54, 18.36], [5.84, 2.31, 20.36], [5.8, 0.5, 20.38], [3.88, 2.56, 20.35], [3.82, 0.15, 22.06], [5.9, 2.62, 22.3], [5.74, 1.94, 24.15], [5.9, 0.26, 23.7], [3.84, 2.32, 24.07], [3.9, 3.96, 6.74], [5.84, 6.71, 6.73], [5.85, 6.35, 8.58], [5.84, 4.57, 8.59], [3.89, 6.71, 8.61], [3.9, 4.12, 10.61], [5.84, 6.69, 10.58], [5.84, 6.36, 12.52], [5.84, 4.58, 12.52], [3.9, 6.68, 12.52], [3.9, 4.15, 14.47], [5.84, 6.68, 14.47], [5.84, 6.36, 16.41], [5.84, 4.58, 16.41], [3.9, 6.68, 16.41], [3.9, 4.15, 18.36], [5.84, 6.68, 18.36], [5.87, 6.29, 20.32], [5.87, 4.54, 20.22], [3.91, 6.63, 20.4], [3.79, 4.17, 22.44], [6.24, 6.43, 22.23], [5.74, 6.56, 24.09], [6.19, 4.89, 24.65], [3.98, 6.53, 23.72], [6.54, 3.36, 43.67], [7.31, 1.7, 42.75], [1.08, 2.53, 41.79], [6.54, 3.36, 41.05], [0.3, 4.2, 40.05], [1.08, 2.55, 39.08], [6.54, 3.38, 38.44], [7.32, 1.72, 37.46], [1.08, 2.55, 36.4], [6.54, 3.37, 35.88], [0.31, 4.2, 34.82], [1.09, 2.55, 33.8], [6.54, 3.37, 33.25], [7.32, 1.72, 32.23], [1.2, 2.29, 31.23], [6.7, 3.24, 30.43], [0.29, 4.38, 29.43], [1.18, 2.72, 28.57], [6.95, 3.74, 27.5], [7.57, 2.02, 26.69], [1.74, 2.38, 26.0], [0.3, 0.05, 43.67], [1.08, 6.66, 42.75], [2.64, 7.49, 41.79], [0.3, 0.05, 41.05], [1.85, 0.89, 40.05], [2.64, 7.51, 39.08], [0.31, 0.07, 38.44], [1.08, 6.68, 37.46], [2.64, 7.51, 36.4], [0.31, 0.07, 35.88], [1.86, 0.89, 34.82], [2.64, 7.51, 33.8], [0.31, 0.07, 33.25], [1.08, 6.68, 32.23], [2.75, 7.23, 31.24], [0.41, 8.17, 30.52], [1.81, 1.03, 29.52], [2.69, 7.6, 28.66], [0.52, 0.4, 27.69], [1.27, 6.91, 27.09], [2.94, 7.37, 26.0], [3.42, 1.71, 43.67], [4.2, 0.05, 42.75], [5.76, 0.88, 41.79], [3.42, 1.71, 41.05], [4.97, 2.54, 40.05], [5.76, 0.89, 39.08], [3.42, 1.72, 38.44], [4.2, 0.07, 37.46], [5.76, 0.89, 36.4], [3.42, 1.72, 35.88], [4.98, 2.55, 34.82], [5.76, 0.89, 33.8], [3.42, 1.72, 33.25], [4.2, 0.07, 32.23], [5.82, 0.81, 31.18], [3.48, 1.51, 30.64], [4.99, 2.43, 29.65], [5.9, 0.87, 28.58], [3.56, 1.73, 28.06], [4.41, 0.04, 27.06], [5.62, 1.56, 26.06], [4.98, 6.67, 43.67], [5.76, 5.01, 42.75], [7.32, 5.84, 41.79], [4.98, 6.66, 41.05], [6.53, 7.5, 40.05], [7.32, 5.85, 39.08], [4.98, 6.68, 38.44], [5.76, 5.03, 37.46], [7.32, 5.85, 36.4], [4.98, 6.68, 35.88], [6.54, 7.51, 34.82], [7.32, 5.85, 33.8], [4.98, 6.68, 33.25], [5.76, 5.03, 32.23], [7.39, 5.73, 31.11], [5.06, 6.57, 30.72], [6.5, 7.49, 29.63], [7.43, 6.11, 28.4], [4.93, 6.65, 28.19], [5.67, 5.2, 26.8], [5.73, 7.1, 25.93], [1.86, 5.01, 43.67], [2.64, 3.36, 42.75], [4.2, 4.18, 41.79], [1.86, 5.01, 41.05], [3.41, 5.85, 40.05], [4.2, 4.2, 39.08], [1.87, 5.03, 38.44], [2.64, 3.37, 37.46], [4.2, 4.2, 36.4], [1.86, 5.03, 35.88], [3.42, 5.85, 34.82], [4.2, 4.2, 33.8], [1.86, 5.03, 33.25], [2.64, 3.37, 32.23], [4.32, 4.0, 31.22], [1.95, 4.79, 30.57], [3.44, 5.9, 29.63], [4.43, 4.17, 28.64], [1.99, 5.16, 28.0], [2.89, 3.48, 27.25], [4.04, 4.48, 26.04]], "relaxed_positions_A": [[0.01, 8.09, 6.74], [1.95, 2.58, 6.73], [1.95, 2.21, 8.58], [1.94, 0.44, 8.59], [7.79, 2.58, 8.61], [0.01, 8.25, 10.61], [1.94, 2.56, 10.58], [1.95, 2.23, 12.52], [1.95, 0.44, 12.52], [0.0, 2.54, 12.52], [0.0, 0.02, 14.47], [1.95, 2.54, 14.47], [1.95, 2.23, 16.41], [1.95, 0.44, 16.41], [0.0, 2.54, 16.41], [0.0, 0.02, 18.36], [1.95, 2.54, 18.36], [1.9, 2.3, 20.29], [1.96, 0.48, 20.32], [7.77, 2.5, 20.25], [0.04, 0.14, 22.05], [1.79, 2.57, 22.26], [1.96, 2.09, 24.12], [1.87, 0.37, 23.91], [7.58, 2.33, 24.55], [0.01, 3.96, 6.74], [1.95, 6.71, 6.73], [1.95, 6.35, 8.58], [1.94, 4.57, 8.59], [7.79, 6.71, 8.61], [0.01, 4.12, 10.61], [1.94, 6.69, 10.58], [1.95, 6.36, 12.52], [1.95, 4.58, 12.52], [0.0, 6.68, 12.52], [0.0, 4.15, 14.47], [1.95, 6.68, 14.47], [1.95, 6.36, 16.41], [1.95, 4.58, 16.41], [0.0, 6.68, 16.41], [0.0, 4.15, 18.36], [1.95, 6.68, 18.36], [1.92, 6.31, 20.31], [1.93, 4.55, 20.3], [0.02, 6.68, 20.16], [7.74, 4.27, 22.59], [1.72, 6.61, 22.25], [2.11, 6.45, 24.16], [1.98, 4.66, 24.08], [0.58, 6.6, 25.28], [3.9, 8.09, 6.74], [5.84, 2.58, 6.73], [5.85, 2.21, 8.58], [5.84, 0.44, 8.59], [3.89, 2.58, 8.61], [3.9, 8.25, 10.61], [5.84, 2.56, 10.58], [5.84, 2.23, 12.52], [5.84, 0.44, 12.52], [3.9, 2.54, 12.52], [3.9, 0.02, 14.47], [5.84, 2.54, 14.47], [5.84, 2.23, 16.41], [5.84, 0.44, 16.41], [3.9, 2.54, 16.41], [3.9, 0.02, 18.36], [5.84, 2.54, 18.36], [5.84, 2.3, 20.34], [5.81, 0.49, 20.39], [3.87, 2.55, 20.36], [3.82, 0.16, 22.05], [5.89, 2.62, 22.31], [5.74, 1.95, 24.15], [5.89, 0.26, 23.7], [3.83, 2.33, 24.08], [3.9, 3.96, 6.74], [5.84, 6.71, 6.73], [5.85, 6.35, 8.58], [5.84, 4.57, 8.59], [3.89, 6.71, 8.61], [3.9, 4.12, 10.61], [5.84, 6.69, 10.58], [5.84, 6.36, 12.52], [5.84, 4.58, 12.52], [3.9, 6.68, 12.52], [3.9, 4.15, 14.47], [5.84, 6.68, 14.47], [5.84, 6.36, 16.41], [5.84, 4.58, 16.41], [3.9, 6.68, 16.41], [3.9, 4.15, 18.36], [5.84, 6.68, 18.36], [5.87, 6.29, 20.31], [5.86, 4.54, 20.23], [3.91, 6.62, 20.41], [3.79, 4.17, 22.42], [6.25, 6.42, 22.24], [5.74, 6.56, 24.08], [6.2, 4.89, 24.68], [3.99, 6.51, 23.72], [6.56, 3.34, 43.67], [7.34, 1.69, 42.75], [1.11, 2.52, 41.79], [6.56, 3.34, 41.05], [0.32, 4.18, 40.05], [1.11, 2.53, 39.08], [6.57, 3.36, 38.44], [7.34, 1.71, 37.46], [1.11, 2.53, 36.4], [6.57, 3.36, 35.87], [0.33, 4.19, 34.82], [1.11, 2.53, 33.8], [6.57, 3.36, 33.24], [7.34, 1.71, 32.23], [1.2, 2.32, 31.24], [6.7, 3.27, 30.45], [0.31, 4.38, 29.43], [1.21, 2.72, 28.59], [6.95, 3.73, 27.52], [7.57, 2.02, 26.69], [1.74, 2.38, 26.01], [0.33, 0.04, 43.67], [1.11, 6.65, 42.75], [2.67, 7.48, 41.79], [0.33, 0.04, 41.05], [1.88, 0.88, 40.05], [2.67, 7.49, 39.08], [0.33, 0.06, 38.44], [1.11, 6.67, 37.46], [2.67, 7.49, 36.4], [0.33, 0.05, 35.87], [1.89, 0.88, 34.82], [2.67, 7.49, 33.8], [0.33, 0.05, 33.24], [1.11, 6.67, 32.23], [2.75, 7.27, 31.24], [0.41, 8.21, 30.54], [1.84, 1.03, 29.53], [2.69, 7.59, 28.68], [0.53, 0.4, 27.71], [1.29, 6.91, 27.09], [2.95, 7.39, 26.02], [3.45, 1.69, 43.67], [4.22, 0.04, 42.75], [5.78, 0.86, 41.79], [3.45, 1.69, 41.05], [5.0, 2.53, 40.05], [5.79, 0.88, 39.08], [3.45, 1.71, 38.44], [4.23, 0.05, 37.46], [5.79, 0.88, 36.4], [3.45, 1.71, 35.87], [5.01, 2.53, 34.82], [5.79, 0.88, 33.8], [3.45, 1.71, 33.24], [4.23, 0.05, 32.23], [5.83, 0.83, 31.18], [3.49, 1.55, 30.66], [5.0, 2.43, 29.64], [5.91, 0.88, 28.59], [3.56, 1.72, 28.07], [4.44, 0.04, 27.05], [5.61, 1.57, 26.07], [5.0, 6.65, 43.67], [5.78, 5.0, 42.75], [7.34, 5.82, 41.79], [5.0, 6.65, 41.05], [6.55, 7.49, 40.05], [7.34, 5.84, 39.08], [5.01, 6.67, 38.44], [5.78, 5.01, 37.46], [7.34, 5.84, 36.4], [5.01, 6.67, 35.87], [6.56, 7.49, 34.82], [7.35, 5.84, 33.8], [5.01, 6.67, 33.24], [5.78, 5.01, 32.23], [7.39, 5.75, 31.12], [5.07, 6.6, 30.73], [6.52, 7.49, 29.63], [7.45, 6.11, 28.41], [4.95, 6.66, 28.2], [5.7, 5.21, 26.78], [5.74, 7.11, 25.92], [1.89, 5.0, 43.67], [2.67, 3.34, 42.75], [4.23, 4.17, 41.79], [1.89, 5.0, 41.05], [3.44, 5.84, 40.05], [4.23, 4.18, 39.08], [1.89, 5.01, 38.44], [2.67, 3.36, 37.46], [4.23, 4.19, 36.4], [1.89, 5.01, 35.87], [3.45, 5.84, 34.82], [4.23, 4.19, 33.8], [1.89, 5.01, 33.24], [2.67, 3.36, 32.23], [4.32, 4.03, 31.22], [1.94, 4.83, 30.59], [3.46, 5.89, 29.63], [4.42, 4.17, 28.66], [1.99, 5.15, 28.0], [2.89, 3.48, 27.24], [4.04, 4.52, 26.07]], "largest_force_eV_per_A": 0.039}, "notes_on_the_results": {"warnings": ["The joined cell has rearranged, moving an atom of O in PbTiO₃ by 1.2 Å and an atom of O in ZrO₂ by 2.0 Å, and another search could end elsewhere.", "The crystals have begun to react or mix, and the values include that. These atoms have lost at least half of their shortest bonds to their own crystal, and are bonded to the other: 1 O of PbTiO₃ (from Ti to Zr)."]}, "run_times": ["structure search with the learned potential PET-MAD and D3 (205 atoms): 510 s on 16 vCPUs (AMD EPYC).", "r²SCAN+rVV10 potentials and edges of a bulk crystal in our DFT code, 2 runs (5 to 6 atoms): 4 s each on 16 vCPUs (AMD EPYC).", "HSE06 band edges of a bulk crystal in our DFT code, 2 runs (5 to 6 atoms): 6 to 10 s each on 16 vCPUs (AMD EPYC).", "r²SCAN+rVV10 relaxation of a slab in our DFT code, 5 runs (100 to 205 atoms): 43 to 685 s each on 16 vCPUs (AMD EPYC, Intel Xeon).", "r²SCAN+rVV10 single point of a slab in our DFT code, 2 runs (205 atoms): 254 to 397 s each on 60 vCPUs (Intel Xeon).", "r²SCAN+rVV10 single point of a slab in our DFT code, 3 runs (100 to 105 atoms): 63 to 97 s each on 16 vCPUs (AMD EPYC)."]}